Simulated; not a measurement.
{"formula": "La8SnAs5", "space_group": "I-4", "property": "orbital make-up of the electronic states", "method": {"name": "r²SCAN+rVV10, with Löwdin's projections of the states", "program": "our DFT code", "known_error": "In our tests on 61 crystals, our DFT code and VASP agreed within 0.05 eV on a centre and 1 point on a share nine times in ten, but another choice of orbitals often changes a share by 10 to 60% of itself, and typically moves a centre by 0.1 eV, or by 0.3 for an early metal's d and 0.7 for a metal's p."}, "notes": ["Our DFT code projects the states on free atoms' orbitals, made orthogonal by Löwdin's method, and our own script averages over energy, so counts and shares are approximate.", "A shell's centre is the mean energy of the middle 80% of its filled states, over all its element's atoms, and its marks are the means around their 10% and 90% points. Its count includes its share of the bonds, so a formally empty shell has one too.", "Energies are from the Fermi level, and states are counted down to −12 eV, or −17 for La 5d, Sn 5s, Sn 5p, As 4s and As 4p. A shell may have gaps between its marks, so its centre is a mean and needn't be a level. Weight in a distant band can pull a mark far out, and the centre too.", "Densities of states are of both spins, and are converged to about 5%, except beside narrow peaks and in dips. Those at the Fermi level are averaged over about 0.1 eV, so beside a steep edge they take in its tail.", "The rest of the states lies in shells that aren't named, such as most elements' outer s, or in no orbital, as between the atoms. Most metals' empty p shells aren't projected on, so their neighbours' counts and shares take in part of that weight.", "The d shell of La is wide enough to take in part of the neighbours' states, so its weight in the filled states and at the Fermi level can be too high.", "The f shell of La is empty in the free atom, so its count is mixed in from other states, and its weight in the filled states and at the Fermi level depends much on the projection.", "These states are calculated without spin–orbit coupling, which would split Sn 5p."], "values": {"filled_shells": {"La 5d": {"electrons_per_atom": 2.1, "centre_eV": null, "lower_mark_eV": null, "upper_mark_eV": -0.2}, "La 4f": {"electrons_per_atom": 0.2, "centre_eV": -1.78, "lower_mark_eV": -4.5, "upper_mark_eV": -0.2}, "Sn 5s": {"electrons_per_atom": 1.3, "centre_eV": -7.09, "lower_mark_eV": -7.1, "upper_mark_eV": -6.5}, "Sn 5p": {"electrons_per_atom": 2.9, "centre_eV": -1.58, "lower_mark_eV": -3.1, "upper_mark_eV": -1.1}, "As 4s": {"electrons_per_atom": 1.5, "centre_eV": -10.6, "lower_mark_eV": -10.8, "upper_mark_eV": -10.4}, "As 4p": {"electrons_per_atom": 3.7, "centre_eV": -2.74, "lower_mark_eV": -3.7, "upper_mark_eV": -1.9}}, "states_at_the_fermi_level_per_eV_per_atom": 0.82, "mean_states_per_eV_per_atom_in_ranges_from_the_fermi_level": {"−1.5 to 0 eV": 0.45, "−0.3 to 0 eV": 0.82, "0 to 0.3 eV": 0.85, "0 to 1.5 eV": 0.99}, "shares_at_the_fermi_level_percent": {"La 5d": 80, "La 4f": 8, "As 4p": 5, "Sn 5p": 2, "the rest": 5}, "states_at_the_fermi_level_per_eV_per_atom_of_its_element": {"La 5d": 1.14, "La 4f": 0.11, "Sn 5s": 0.011, "Sn 5p": 0.22, "As 4s": 0.007, "As 4p": 0.11}}, "structure": {"cell": {"a": 9.312, "c": 9.231}, "sites": [["La", "8g", 0.0587, 0.3353, 0.9359], ["La", "8g", 0.0708, 0.1865, 0.3085], ["Sn", "2a", 0, 0, 0], ["As", "2c", 0, 0.5, 0.25], ["As", "8g", 0.1307, 0.2415, 0.6263]], "relaxed_in": "r²SCAN+rVV10", "starting_structure": "a guess, made by putting other elements into a known structure and scaling its cell"}, "ground_state": {"method": "r²SCAN+rVV10", "program": "our DFT code", "energy_above_hull_meV_per_atom": 36, "magnetic_order": "none"}, "notes_on_the_results": {"notes": ["Part of La 5d lies far down, among the s bands, which pull its lower mark down to −6.9 eV, and can pull its centre too, which comes out at −2.21 eV, so neither is given as a value.", "Within 1.5 eV of the Fermi level the density of states, per eV and atom and averaged over about 0.1 eV, is highest (1.96) at the upper end of that range. Within 1.5 eV of the Fermi level it is lowest (0.011) at −0.80 eV."]}, "run_times": {"this_property": ["Our DFT code, r²SCAN+rVV10 single point with density of states (14 atoms, 6×6×6 k-mesh, 10×10×10 k-mesh for the density of states): 2.1 min on 16 vCPUs (AMD EPYC)."]}}